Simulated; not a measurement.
{"material": "R-3m RbNdS₂(10-14) on I-42m Cu₂ZnSiTe₄(110)", "family": "junctions of semiconductors and insulators", "design": {"substrate": "Cu2ZnSiTe4", "film": "RbNdS2", "fit": 1}, "method": "One abrupt interface between two stoichiometric slabs in vacuum, at 0 K, with the film strained to the substrate. Indices are on the axes of each space group's standard setting. Each crystal was relaxed beforehand in r²SCAN+rVV10 in VASP. The learned potential PET-MAD ranked its faces and endings, and with D3 chose the arrangement, and but for magnetic metals and some other magnets set the film's thinning and inner displacements and each slab's far face, which DFT holds as they are. r²SCAN+rVV10 in our DFT code (PAW, 480 eV, dipole correction) relaxed up to 6 Å on each side of the interface, and the same atoms of each slab alone, for up to three pairs of endings. The values are those of the pair with the highest work of separation less the cost of its two cuts, which is the potential's less what the bare slabs gain in DFT. Band edges are those of the unstrained bulk crystals in HSE06, plus any spin–orbit shift from r²SCAN in VASP, lined up by the atoms' potentials in each slab's middle, and followed to the interface along any field there.", "check_against_measurements": {"summary": "The valence offsets were compared with published measurements on 103 pairs, whatever face was measured, and the conduction offsets on 40, many of them derived from measured gaps. They were 0.91 and 0.93 eV off (root mean square). Half of the valence offsets were within 0.38 eV, but 19 missed by over 1 eV, and the worst by 3.9 eV. Sorted afterwards, those with a face that is said to be made neutral by a partly filled plane, or with a warning of a field, did no better than predicting no change, and those with a gap of over 6 eV were about 1.2 eV off. The work and the dipole are unchecked. About a fifth of the library was added after this comparison: most of its magnets, ordered alloys and semimetals, every crystal of over 24 atoms, and those with Pr, Nd or a noble gas.", "properties": {"valence offset": {"bar": "missed, with a mean error in a change of 0.92 eV, against a bar of 0.35 and 1.76 for predicting no change", "least_change_taken_as_resolved": "0.95 eV"}, "conduction offset": {"bar": "missed, with a mean error in a change of 0.70 eV, against a bar of 0.35 and 1.42 for predicting no change", "least_change_taken_as_resolved": "0.95 eV"}}}, "known_limit": "Our DFT code often warns that a k-mesh, which is shifted off Γ, lacks the crystal's symmetry. For 107 bulk crystals with that warning, the HSE06 gaps were within 0.1 eV of VASP's. Its effect on the slabs is untested.", "warnings": ["The 4f electrons of Nd are held in the core, as for a trivalent atom, by pslibrary's PAW files with an added f projector that was set by agreement with VASP.", "In real RbNdS₂, 4f levels can lie inside this gap, which may then be narrower, and neither code has them.", "Nothing tests how far the two crystals would react in time, or whether this interface could be grown. Other faces, endings or oxygen contents can give very different values."], "caution": "Some of these results are doubtful; see the notes after them.", "substrate": {"formula": "Cu2ZnSiTe4", "space_group": "I-42m", "lattice_lengths_A": [5.952, 5.952, 11.845], "face": "(110)", "cells_in_the_ending": 1, "outer_planes_before_relaxing": "CuTe, ZnSiTe₂ at 2.1 Å (the cut goes through a plane of Cu₂Te₂, and leaves it partly filled, with CuTe)", "on_the_relaxed_bare_face": "each element's outermost atom lies at a depth of 0.0 Å for Te, 0.8 Å for Cu, 2.1 Å for Si and 2.8 Å for Zn", "hse06_gap_eV": 0.88, "r2scan_rvv10_gap_without_spin_orbit_coupling_eV": 0.5, "spin_orbit_coupling_included": true, "bare_ionisation_energy_eV": 5.13, "bare_electron_affinity_eV": 4.25}, "film": {"formula": "RbNdS2", "space_group": "R-3m", "lattice_lengths_A": [4.196, 4.196, 22.913], "face": "(10-14)", "cells_in_the_ending": 1, "outer_planes_before_relaxing": "RbNdS, S at 0.4 Å", "on_the_relaxed_bare_face": "each element's outermost atom lies at a depth of 0.0 Å for Rb, 0.1 Å for S and 0.4 Å for Nd", "note": "The lattice lengths are the unstrained crystal's, and the bare levels the strained film's.", "hse06_gap_eV": 3.08, "r2scan_rvv10_gap_without_spin_orbit_coupling_eV": 2.53, "spin_orbit_coupling_included": true, "bare_ionisation_energy_eV": 5.18, "bare_electron_affinity_eV": 2.11}, "fit": "4 cells of RbNdS₂(10-14) on 3 of Cu₂ZnSiTe₄(110), with [1-210] along [1-10], in 149.6 Å² and 240 atoms; the film is strained by +0.3% and −1.8% in the plane and +0.7% along its normal", "values": {"valence_offset_eV": -1.2, "conduction_offset_eV": 1.0, "work_of_separation_J_per_m2": 0.48, "shortest_distance_across_A": 2.2, "interface_dipole_eV": -1.15, "alignment": "straddling (type I), with the lower conduction edge in Cu₂ZnSiTe₄ and the higher valence edge in Cu₂ZnSiTe₄"}, "standard_errors": {}, "definitions": {"valence_offset_eV": "The film's valence edge less the substrate's.", "conduction_offset_eV": "The film's conduction edge less the substrate's.", "work_of_separation_J_per_m2": "The energy to part the interface into two relaxed slabs, with the film still strained.", "shortest_distance_across_A": "The shortest distance between an atom of the substrate and one of the film.", "interface_dipole_eV": "How far joining raises the film's levels against the substrate's, from where a common vacuum level puts them."}, "search": ["the learned potential PET-MAD, with D3's dispersion, relaxed 32 placings, and has a work of separation of 0.50 J/m² for this one", "Cu₂ZnSiTe₄ ends, before relaxing and in one cell of its face, in CuTe, ZnSiTe₂ at 2.1 Å (the cut goes through a plane of Cu₂Te₂, and leaves it partly filled, with CuTe)", "RbNdS₂ ends, before relaxing and in one cell of its face, in RbNdS, S at 0.4 Å", "the potential has no spin, and was given La in place of Nd"], "other_endings": [], "bonding": "shortest distance across 2.20 Å (S–Cu, the film's atom first); contacts within 1.17 times their covalent radii and 0.7 Å of both atoms' shortest: S–Cu 2.0 per nm² at 2.20–2.23 Å, Nd–Te 1.3 per nm² at 3.19–3.40 Å, Rb–Te 2.7 per nm² at 3.36–3.96 Å", "structure": {"cell_A": [[4.876, 6.861, 0.0], [-16.922, 6.861, 0.0], [0.0, 0.0, 57.6]], "symbols": "Cu Te Zn Si Te Te Te Cu Cu Te Zn Si Te Te Te Cu Cu Te Zn Si Te Te Te Cu Cu Te Zn Si Te Te Te Cu Cu Te Zn Si Te Te Te Cu Cu Te Zn Si Te Te Te Cu Cu Te Zn Si Te Te Te Cu Cu Te Zn Si Te Te Te Cu Cu Te Zn Si Te Te Te Cu Cu Te Zn Si Te Te Te Cu Cu Te Zn Si Te Te Te Cu Cu Te Zn Si Te Te Te Cu Cu Te Zn Si Te Te Te Cu Cu Te Zn Si Te Te Te Cu Cu Te Zn Si Te Te Te Cu Cu Te Zn Si Te Te Te Cu Cu Te Zn Si Te Te Te Cu Cu Te Zn Si Te Te Te Cu S Rb Nd S S Rb Nd S S Rb Nd S S Rb Nd S S Rb Nd S S Rb Nd S S Rb Nd S S Rb Nd S S Rb Nd S S Rb Nd S S Rb Nd S S Rb Nd S S Rb Nd S S Rb Nd S S Rb Nd S S Rb Nd S S Rb Nd S S Rb Nd S S Rb Nd S S Rb Nd S S Rb Nd S S Rb Nd S S Rb Nd S S Rb Nd S", "substrate_atoms": 144, "positions_from_the_learned_potential_A": [[-5.42, 7.35, 7.75], [-3.2, 7.82, 6.97], [-6.77, 10.19, 9.77], [-2.46, 6.84, 9.1], [-7.26, 7.66, 9.3], [-9.43, 4.31, 8.9], [-3.57, 7.76, 11.24], [-3.73, 10.33, 11.17], [-5.94, 6.87, 11.34], [-8.51, 11.19, 11.41], [-2.39, 6.86, 13.41], [-7.22, 10.29, 13.41], [-9.66, 4.2, 13.41], [-7.15, 7.74, 13.41], [-8.47, 11.18, 15.45], [-6.02, 6.86, 15.52], [-8.46, 3.43, 15.52], [-3.64, 7.75, 15.59], [-7.22, 10.29, 17.62], [-2.39, 6.86, 17.62], [-7.22, 7.63, 17.62], [-9.58, 4.31, 17.62], [-3.64, 7.75, 19.66], [-8.46, 3.43, 19.73], [-6.02, 6.86, 19.73], [-8.47, 11.18, 19.79], [-2.39, 6.86, 21.83], [-7.22, 10.29, 21.83], [-9.66, 4.2, 21.83], [-7.15, 7.74, 21.83], [-8.47, 11.18, 23.87], [-6.02, 6.86, 23.94], [-8.46, 3.43, 23.94], [-3.64, 7.75, 24.0], [-7.22, 10.29, 26.04], [-2.39, 6.86, 26.04], [-7.22, 7.63, 26.04], [-9.58, 4.31, 26.04], [-3.67, 7.78, 28.04], [-8.45, 3.48, 28.17], [-6.16, 6.94, 28.28], [-8.49, 11.24, 28.07], [-9.14, 6.69, 29.7], [-7.2, 10.35, 30.05], [-9.58, 4.18, 30.36], [-6.98, 7.85, 30.55], [-8.15, 11.5, 32.01], [-10.15, 10.0, 32.35], [-12.69, 7.35, 7.75], [-10.47, 7.82, 6.97], [-14.03, 10.19, 9.77], [-9.72, 6.84, 9.1], [-14.52, 7.66, 9.3], [-11.82, 11.17, 8.9], [-10.84, 7.76, 11.24], [-11.0, 10.33, 11.17], [-13.21, 6.87, 11.34], [1.15, 4.33, 11.41], [-9.66, 6.86, 13.41], [2.44, 3.43, 13.41], [-12.05, 11.06, 13.41], [-14.41, 7.74, 13.41], [1.19, 4.32, 15.45], [-13.29, 6.86, 15.52], [-10.85, 10.29, 15.52], [-10.91, 7.75, 15.59], [2.44, 3.43, 17.62], [-9.66, 6.86, 17.62], [-14.49, 7.63, 17.62], [-11.97, 11.17, 17.62], [-10.91, 7.75, 19.66], [-10.85, 10.29, 19.73], [-13.29, 6.86, 19.73], [1.19, 4.32, 19.79], [-9.66, 6.86, 21.83], [2.44, 3.43, 21.83], [-12.05, 11.06, 21.83], [-14.41, 7.74, 21.83], [1.19, 4.32, 23.87], [-13.29, 6.86, 23.94], [-10.85, 10.29, 23.94], [-10.91, 7.75, 24.0], [2.44, 3.43, 26.04], [-9.66, 6.86, 26.04], [-14.49, 7.63, 26.04], [-11.97, 11.17, 26.04], [-10.89, 7.78, 28.09], [-10.91, 10.41, 28.28], [-13.37, 6.94, 28.26], [1.21, 4.34, 28.15], [-11.62, 13.33, 29.73], [2.33, 3.37, 30.23], [-12.01, 10.87, 30.6], [-14.34, 7.72, 30.52], [0.99, 4.64, 31.93], [-1.44, 3.88, 32.48], [1.84, 7.35, 7.75], [-0.81, 0.96, 6.97], [-4.38, 3.33, 9.77], [4.81, 6.84, 9.1], [0.01, 7.66, 9.3], [-2.17, 4.31, 8.9], [-1.18, 0.9, 11.24], [-1.34, 3.47, 11.17], [1.33, 6.87, 11.34], [-6.12, 4.33, 11.41], [-0.0, 0.0, 13.41], [-4.83, 3.43, 13.41], [-2.4, 4.2, 13.41], [0.12, 7.74, 13.41], [-6.08, 4.32, 15.45], [1.24, 6.86, 15.52], [-1.2, 3.43, 15.52], [-1.25, 0.89, 15.59], [-4.83, 3.43, 17.62], [-0.0, 0.0, 17.62], [0.04, 7.63, 17.62], [-2.32, 4.31, 17.62], [-1.25, 0.89, 19.66], [-1.2, 3.43, 19.73], [1.24, 6.86, 19.73], [-6.08, 4.32, 19.79], [-0.0, 0.0, 21.83], [-4.83, 3.43, 21.83], [-2.4, 4.2, 21.83], [0.12, 7.74, 21.83], [-6.08, 4.32, 23.87], [1.24, 6.86, 23.94], [-1.2, 3.43, 23.94], [-1.25, 0.89, 24.0], [-4.83, 3.43, 26.04], [-0.0, 0.0, 26.04], [0.04, 7.63, 26.04], [-2.32, 4.31, 26.04], [-1.26, 0.81, 28.12], [-1.16, 3.4, 28.15], [1.05, 6.92, 28.32], [-6.1, 4.39, 28.06], [-1.95, 6.69, 29.64], [-5.01, 3.5, 30.15], [-2.5, 4.18, 30.22], [0.17, 7.85, 30.56], [-6.11, 4.76, 31.99], [-8.4, 3.82, 32.65], [-7.08, 4.43, 50.63], [-13.46, 6.38, 50.62], [-4.9, 10.62, 50.32], [-7.74, 10.06, 50.26], [-5.03, 10.71, 47.51], [-4.22, 7.55, 47.34], [-7.87, 10.15, 47.37], [-13.1, 6.12, 47.14], [-10.29, 6.73, 44.44], [-4.64, 10.42, 44.21], [-13.14, 6.13, 44.21], [-3.87, 7.24, 43.97], [-13.07, 6.13, 41.35], [-7.42, 9.81, 41.12], [-3.8, 7.24, 41.12], [-4.21, 10.06, 40.88], [-6.29, 3.81, 38.21], [-12.67, 5.78, 38.15], [-4.2, 10.06, 37.92], [-6.99, 9.51, 37.62], [-4.27, 10.13, 34.69], [-5.76, 3.38, 35.04], [-7.18, 9.63, 34.66], [-12.27, 5.56, 35.09], [-14.32, 9.57, 50.63], [-3.78, 4.67, 50.62], [-0.09, 2.04, 50.32], [-2.94, 1.48, 50.26], [-0.23, 2.14, 47.51], [-11.46, 12.7, 47.34], [-3.07, 1.57, 47.37], [-3.42, 4.4, 47.14], [-0.61, 5.02, 44.44], [0.16, 1.84, 44.21], [-3.46, 4.41, 44.21], [-11.11, 12.38, 43.97], [-3.39, 4.41, 41.35], [-2.61, 1.23, 41.12], [-11.04, 12.38, 41.12], [0.6, 1.48, 40.88], [-13.49, 8.94, 38.24], [-3.0, 4.12, 37.89], [0.64, 1.47, 37.97], [-2.21, 0.94, 37.74], [0.53, 1.51, 35.12], [-13.28, 8.67, 34.06], [2.62, 7.73, 34.9], [-2.47, 3.71, 34.42], [-4.64, 7.86, 50.63], [-11.03, 9.81, 50.62], [-7.34, 7.19, 50.32], [-10.18, 6.63, 50.26], [-7.47, 7.28, 47.51], [-6.65, 4.12, 47.34], [-10.31, 6.72, 47.37], [-10.66, 9.55, 47.14], [-7.85, 10.17, 44.44], [-7.08, 6.99, 44.21], [-10.7, 9.56, 44.21], [-6.3, 3.81, 43.97], [-10.63, 9.56, 41.35], [-9.86, 6.38, 41.12], [-6.24, 3.8, 41.12], [-6.64, 6.63, 40.88], [-3.82, 7.27, 38.18], [-10.31, 9.24, 37.8], [-6.62, 6.68, 37.89], [-9.42, 6.05, 37.71], [-6.78, 6.78, 35.04], [-3.46, 6.87, 33.81], [-9.59, 6.14, 34.87], [-10.0, 8.89, 34.28], [-11.88, 13.0, 50.63], [-1.35, 8.1, 50.62], [2.34, 5.47, 50.32], [-0.5, 4.91, 50.26], [2.21, 5.57, 47.51], [-13.9, 9.26, 47.34], [-0.63, 5.0, 47.37], [-0.98, 7.83, 47.14], [-3.05, 1.59, 44.44], [2.6, 5.27, 44.21], [-1.02, 7.84, 44.21], [-13.55, 8.95, 43.97], [-0.95, 7.84, 41.35], [-0.18, 4.66, 41.12], [-13.48, 8.95, 41.12], [3.04, 4.91, 40.88], [-11.04, 12.36, 38.23], [-0.57, 7.48, 38.01], [3.08, 4.91, 38.0], [0.25, 4.32, 37.9], [3.09, 4.94, 35.19], [-10.67, 12.18, 34.81], [0.26, 4.38, 35.04], [-0.12, 7.13, 34.78]], "relaxed_positions_A": [[-5.42, 7.35, 7.75], [-3.2, 7.82, 6.97], [-6.77, 10.19, 9.77], [-2.46, 6.84, 9.1], [-7.26, 7.66, 9.3], [-9.43, 4.31, 8.9], [-3.57, 7.76, 11.24], [-3.73, 10.33, 11.17], [-5.94, 6.87, 11.34], [-8.51, 11.19, 11.41], [-2.39, 6.86, 13.41], [-7.22, 10.29, 13.41], [-9.66, 4.2, 13.41], [-7.15, 7.74, 13.41], [-8.47, 11.18, 15.45], [-6.02, 6.86, 15.52], [-8.46, 3.43, 15.52], [-3.64, 7.75, 15.59], [-7.22, 10.29, 17.62], [-2.39, 6.86, 17.62], [-7.22, 7.63, 17.62], [-9.58, 4.31, 17.62], [-3.64, 7.75, 19.66], [-8.46, 3.43, 19.73], [-6.02, 6.86, 19.73], [-8.47, 11.18, 19.79], [-2.39, 6.86, 21.83], [-7.22, 10.29, 21.83], [-9.66, 4.2, 21.83], [-7.15, 7.74, 21.83], [-8.47, 11.18, 23.87], [-6.02, 6.86, 23.94], [-8.46, 3.43, 23.94], [-3.64, 7.75, 24.0], [-7.22, 10.29, 26.04], [-2.39, 6.86, 26.04], [-7.22, 7.63, 26.04], [-9.58, 4.31, 26.04], [-3.67, 7.77, 28.06], [-8.45, 3.46, 28.17], [-6.12, 6.92, 28.24], [-8.51, 11.23, 28.07], [-9.19, 6.66, 29.72], [-7.23, 10.33, 30.05], [-9.6, 4.14, 30.35], [-7.0, 7.82, 30.48], [-8.14, 11.44, 32.04], [-10.15, 9.96, 32.39], [-12.69, 7.35, 7.75], [-10.47, 7.82, 6.97], [-14.03, 10.19, 9.77], [-9.72, 6.84, 9.1], [-14.52, 7.66, 9.3], [-11.82, 11.17, 8.9], [-10.84, 7.76, 11.24], [-11.0, 10.33, 11.17], [-13.21, 6.87, 11.34], [1.15, 4.33, 11.41], [-9.66, 6.86, 13.41], [2.44, 3.43, 13.41], [-12.05, 11.06, 13.41], [-14.41, 7.74, 13.41], [1.19, 4.32, 15.45], [-13.29, 6.86, 15.52], [-10.85, 10.29, 15.52], [-10.91, 7.75, 15.59], [2.44, 3.43, 17.62], [-9.66, 6.86, 17.62], [-14.49, 7.63, 17.62], [-11.97, 11.17, 17.62], [-10.91, 7.75, 19.66], [-10.85, 10.29, 19.73], [-13.29, 6.86, 19.73], [1.19, 4.32, 19.79], [-9.66, 6.86, 21.83], [2.44, 3.43, 21.83], [-12.05, 11.06, 21.83], [-14.41, 7.74, 21.83], [1.19, 4.32, 23.87], [-13.29, 6.86, 23.94], [-10.85, 10.29, 23.94], [-10.91, 7.75, 24.0], [2.44, 3.43, 26.04], [-9.66, 6.86, 26.04], [-14.49, 7.63, 26.04], [-11.97, 11.17, 26.04], [-10.91, 7.77, 28.09], [-10.92, 10.37, 28.28], [-13.36, 6.92, 28.24], [1.2, 4.33, 28.14], [-11.64, 13.33, 29.76], [2.31, 3.39, 30.23], [-12.0, 10.85, 30.6], [-14.35, 7.71, 30.49], [0.98, 4.6, 31.94], [-1.44, 3.87, 32.52], [1.84, 7.35, 7.75], [-0.81, 0.96, 6.97], [-4.38, 3.33, 9.77], [4.81, 6.84, 9.1], [0.01, 7.66, 9.3], [-2.17, 4.31, 8.9], [-1.18, 0.9, 11.24], [-1.34, 3.47, 11.17], [1.33, 6.87, 11.34], [-6.12, 4.33, 11.41], [0.0, 0.0, 13.41], [-4.83, 3.43, 13.41], [-2.4, 4.2, 13.41], [0.12, 7.74, 13.41], [-6.08, 4.32, 15.45], [1.24, 6.86, 15.52], [-1.2, 3.43, 15.52], [-1.25, 0.89, 15.59], [-4.83, 3.43, 17.62], [0.0, 0.0, 17.62], [0.04, 7.63, 17.62], [-2.32, 4.31, 17.62], [-1.25, 0.89, 19.66], [-1.2, 3.43, 19.73], [1.24, 6.86, 19.73], [-6.08, 4.32, 19.79], [0.0, 0.0, 21.83], [-4.83, 3.43, 21.83], [-2.4, 4.2, 21.83], [0.12, 7.74, 21.83], [-6.08, 4.32, 23.87], [1.24, 6.86, 23.94], [-1.2, 3.43, 23.94], [-1.25, 0.89, 24.0], [-4.83, 3.43, 26.04], [0.0, 0.0, 26.04], [0.04, 7.63, 26.04], [-2.32, 4.31, 26.04], [-1.26, 0.82, 28.12], [-1.18, 3.4, 28.17], [1.09, 6.91, 28.28], [-6.11, 4.38, 28.06], [-1.96, 6.66, 29.67], [-5.01, 3.5, 30.14], [-2.5, 4.16, 30.26], [0.17, 7.83, 30.51], [-6.14, 4.73, 31.98], [-8.45, 3.83, 32.66], [-7.17, 4.53, 50.53], [-13.55, 6.48, 50.53], [-4.98, 10.72, 50.22], [-7.83, 10.16, 50.16], [-5.12, 10.81, 47.42], [-4.3, 7.65, 47.25], [-7.96, 10.25, 47.27], [-13.18, 6.21, 47.05], [-10.38, 6.83, 44.35], [-4.73, 10.51, 44.11], [-13.23, 6.23, 44.11], [-3.95, 7.34, 43.88], [-13.16, 6.22, 41.26], [-7.5, 9.91, 41.02], [-3.89, 7.33, 41.02], [-4.29, 10.16, 40.79], [-6.33, 3.88, 38.17], [-12.7, 5.84, 38.11], [-4.22, 10.11, 37.95], [-6.99, 9.55, 37.61], [-4.29, 10.18, 34.71], [-5.75, 3.37, 35.03], [-7.15, 9.66, 34.76], [-12.22, 5.58, 35.08], [-14.41, 9.67, 50.53], [-3.87, 4.77, 50.53], [-0.18, 2.14, 50.22], [-3.02, 1.58, 50.16], [-0.32, 2.23, 47.42], [-11.54, 12.79, 47.25], [-3.15, 1.67, 47.27], [-3.5, 4.5, 47.05], [-0.7, 5.12, 44.35], [0.08, 1.94, 44.11], [-3.55, 4.51, 44.11], [-11.19, 12.48, 43.88], [-3.48, 4.51, 41.26], [-2.7, 1.33, 41.02], [-11.13, 12.48, 41.02], [0.51, 1.58, 40.79], [-13.54, 9.0, 38.18], [-3.02, 4.18, 37.86], [0.63, 1.52, 37.93], [-2.21, 0.97, 37.76], [0.54, 1.53, 35.13], [-13.26, 8.68, 34.15], [2.63, 7.75, 35.03], [-2.43, 3.71, 34.48], [-4.73, 7.96, 50.53], [-11.11, 9.91, 50.53], [-7.42, 7.29, 50.22], [-10.27, 6.73, 50.16], [-7.56, 7.38, 47.42], [-6.74, 4.22, 47.25], [-10.39, 6.81, 47.27], [-10.75, 9.64, 47.05], [-7.94, 10.26, 44.35], [-7.16, 7.08, 44.11], [-10.79, 9.66, 44.11], [-6.39, 3.9, 43.88], [-10.72, 9.66, 41.26], [-9.94, 6.48, 41.02], [-6.32, 3.9, 41.02], [-6.73, 6.73, 40.79], [-3.87, 7.34, 38.14], [-10.33, 9.29, 37.82], [-6.63, 6.73, 37.86], [-9.41, 6.09, 37.71], [-6.76, 6.81, 35.05], [-3.45, 6.88, 33.94], [-9.55, 6.16, 34.97], [-9.94, 8.88, 34.33], [-11.97, 13.1, 50.53], [-1.43, 8.2, 50.53], [2.26, 5.57, 50.22], [-0.59, 5.01, 50.16], [2.12, 5.67, 47.42], [-13.98, 9.36, 47.25], [-0.71, 5.1, 47.27], [-1.07, 7.93, 47.05], [-3.14, 1.69, 44.35], [2.52, 5.37, 44.11], [-1.11, 7.94, 44.11], [-13.63, 9.05, 43.88], [-1.04, 7.94, 41.26], [-0.26, 4.76, 41.02], [-13.57, 9.05, 41.02], [2.95, 5.01, 40.79], [-11.09, 12.43, 38.19], [-0.61, 7.52, 37.97], [3.06, 4.95, 37.97], [0.26, 4.35, 37.83], [3.1, 4.99, 35.18], [-10.66, 12.21, 34.78], [0.3, 4.39, 35.05], [-0.07, 7.12, 34.77]], "largest_force_eV_per_A": 0.047}, "notes_on_the_results": {"warnings": ["Cu₂ZnSiTe₄'s bare levels, and so the dipole, are those of its partly filled plane, and may be far from a real surface's. So may the line-up, where the crystals hardly bond.", "In the slab of RbNdS₂, the elements' potentials have shifted from the bulk's by amounts that differ by 0.35 eV, and their mean places its edges."]}, "run_times": ["structure search with the learned potential PET-MAD and D3 (240 atoms): 450 s on 16 vCPUs (AMD EPYC).", "r²SCAN+rVV10 potentials and edges of a bulk crystal in our DFT code, 2 runs (4 to 8 atoms): 6 to 8 s each on 16 vCPUs (AMD EPYC).", "HSE06 band edges of a bulk crystal in our DFT code (8 atoms): 17 s on 16 vCPUs (AMD EPYC).", "HSE06 band edges of a bulk crystal in our DFT code (4 atoms): 14 s on 16 vCPUs (AMD EPYC).", "r²SCAN+rVV10 relaxation of a slab in our DFT code, 3 runs (96 to 240 atoms): 150 to 3,121 s each on 16 vCPUs (Intel Xeon).", "r²SCAN+rVV10 single point of a slab in our DFT code (240 atoms): 855 s on 60 vCPUs (Intel Xeon).", "r²SCAN+rVV10 single point of a slab in our DFT code, 2 runs (96 to 144 atoms): 226 to 360 s each on 16 vCPUs (Intel Xeon)."]}